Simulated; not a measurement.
{"material": "Pnma Sr₂Ge(001) on P4₂/mbc SeO₂(100)", "family": "junctions of semiconductors and insulators", "design": {"substrate": "SeO2", "film": "Sr2Ge", "fit": 1}, "method": "One abrupt interface between two stoichiometric slabs in vacuum, at 0 K, with the film strained to the substrate. Indices are on the axes of each space group's standard setting. Each crystal was relaxed beforehand in r²SCAN+rVV10 in VASP. The learned potential PET-MAD ranked its faces and endings, and with D3 chose the arrangement, and but for magnetic metals and some other magnets set the film's thinning and inner displacements and each slab's far face, which DFT holds as they are. r²SCAN+rVV10 in our DFT code (PAW, 480 eV, dipole correction) relaxed up to 6 Å on each side of the interface, and the same atoms of each slab alone, for up to three pairs of endings. The values are those of the pair with the highest work of separation less the cost of its two cuts, which is the potential's less what the bare slabs gain in DFT. Band edges are those of the unstrained bulk crystals in HSE06, plus any spin–orbit shift from r²SCAN in VASP, lined up by the atoms' potentials in each slab's middle, and followed to the interface along any field there.", "check_against_measurements": {"summary": "The valence offsets were compared with published measurements on 103 pairs, whatever face was measured, and the conduction offsets on 40, many of them derived from measured gaps. They were 0.91 and 0.93 eV off (root mean square). Half of the valence offsets were within 0.38 eV, but 19 missed by over 1 eV, and the worst by 3.9 eV. Sorted afterwards, those with a face that is said to be made neutral by a partly filled plane, or with a warning of a field, did no better than predicting no change, and those with a gap of over 6 eV were about 1.2 eV off. The work and the dipole are unchecked. About a fifth of the library was added after this comparison: most of its magnets, ordered alloys and semimetals, every crystal of over 24 atoms, and those with Pr, Nd or a noble gas.", "properties": {"valence offset": {"bar": "missed, with a mean error in a change of 0.92 eV, against a bar of 0.35 and 1.76 for predicting no change", "least_change_taken_as_resolved": "0.95 eV"}, "conduction offset": {"bar": "missed, with a mean error in a change of 0.70 eV, against a bar of 0.35 and 1.42 for predicting no change", "least_change_taken_as_resolved": "0.95 eV"}}}, "warnings": ["Nothing tests how far the two crystals would react in time, or whether this interface could be grown. Other faces, endings or oxygen contents can give very different values."], "caution": "Some of these results are doubtful; see the notes after them.", "substrate": {"formula": "SeO2", "space_group": "P4_2/mbc", "lattice_lengths_A": [8.244, 8.244, 5.059], "face": "(100)", "cells_in_the_ending": 1, "outer_planes_before_relaxing": "O, SeO₂ at 1.6 Å, SeO at 2.1 Å, SeO at 3.1 Å", "on_the_relaxed_bare_face": "each element's outermost atom lies at a depth of 0.0 Å for O and 1.6 Å for Se", "hse06_gap_eV": 5.02, "r2scan_rvv10_gap_without_spin_orbit_coupling_eV": 4.0, "spin_orbit_coupling_included": true, "bare_ionisation_energy_eV": 9.11, "bare_electron_affinity_eV": 4.09}, "film": {"formula": "Sr2Ge", "space_group": "Pnma", "lattice_lengths_A": [8.11, 5.14, 9.569], "face": "(001)", "cells_in_the_ending": 1, "outer_planes_before_relaxing": "Sr, SrGe at 0.8 Å, SrGe at 2.5 Å", "on_the_relaxed_bare_face": "each element's outermost atom lies at a depth of 0.0 Å for Sr and 0.8 Å for Ge", "note": "The lattice lengths are the unstrained crystal's, and the bare levels the strained film's.", "hse06_gap_eV": 0.78, "r2scan_rvv10_gap_without_spin_orbit_coupling_eV": 0.64, "spin_orbit_coupling_included": true, "bare_ionisation_energy_eV": 2.64, "bare_electron_affinity_eV": 1.86}, "fit": "1 cell of Sr₂Ge(001) on 1 of SeO₂(100), with [010] along [001], in 41.7 Å² and 90 atoms; the film is strained by +1.6% and −1.6% in the plane and +0.2% along its normal", "values": {"valence_offset_eV": 3.64, "conduction_offset_eV": -0.59, "work_of_separation_J_per_m2": 4.14, "shortest_distance_across_A": 1.86, "interface_dipole_eV": -2.83, "alignment": "straddling (type I), with the lower conduction edge in Sr₂Ge and the higher valence edge in Sr₂Ge"}, "standard_errors": {}, "definitions": {"valence_offset_eV": "The film's valence edge less the substrate's.", "conduction_offset_eV": "The film's conduction edge less the substrate's.", "work_of_separation_J_per_m2": "The energy to part the interface into two relaxed slabs, with the film still strained.", "shortest_distance_across_A": "The shortest distance between an atom of the substrate and one of the film.", "interface_dipole_eV": "How far joining raises the film's levels against the substrate's, from where a common vacuum level puts them."}, "search": ["the learned potential PET-MAD, with D3's dispersion, relaxed 32 placings, and has a work of separation of 1.56 J/m² for this one", "SeO₂ ends, before relaxing and in one cell of its face, in O, SeO₂ at 1.6 Å, SeO at 2.1 Å, SeO at 3.1 Å", "Sr₂Ge ends, before relaxing and in one cell of its face, in Sr, SrGe at 0.8 Å, SrGe at 2.5 Å"], "other_endings": [], "bonding": "shortest distance across 1.86 Å (Ge–O, the film's atom first); contacts within 1.17 times their covalent radii and 0.7 Å of both atoms' shortest: Ge–O 2.4 per nm² at 1.86 Å, Ge–Se 2.4 per nm² at 2.33 Å, Sr–O 16.8 per nm² at 2.38–2.58 Å, Sr–Se 2.4 per nm² at 2.99 Å", "structure": {"cell_A": [[5.059, 0.0, 0.0], [0.0, 8.244, 0.0], [0.0, 0.0, 60.48]], "symbols": "O Se O O O Se Se O O O Se O O Se O O O Se Se O O O Se O O Se O O O Se Se O O O Se O O Se O O O Se Se O O O Se O O Se O O O Se Se O O O Se O Sr Ge Sr Sr Ge Sr Sr Ge Sr Sr Ge Sr Sr Ge Sr Sr Ge Sr Sr Ge Sr Sr Ge Sr Sr Ge Sr Sr Ge Sr", "substrate_atoms": 60, "positions_from_the_learned_potential_A": [[5.04, 2.52, 7.81], [5.05, 2.3, 9.38], [1.25, 0.96, 9.57], [3.79, 0.95, 9.58], [2.54, 3.68, 9.74], [2.53, 5.26, 10.1], [2.52, 1.07, 10.81], [2.51, 7.72, 11.27], [3.81, 5.26, 11.35], [1.21, 5.24, 11.31], [5.05, 6.59, 11.49], [5.06, 1.47, 12.15], [0.01, 6.76, 13.1], [5.06, 1.72, 13.76], [1.27, 3.01, 13.82], [3.79, 3.02, 13.82], [2.53, 0.5, 14.11], [2.53, 7.13, 14.39], [2.53, 3.01, 15.11], [2.53, 4.62, 15.39], [3.79, 7.11, 15.68], [1.26, 7.11, 15.68], [0.0, 5.82, 15.7], [0.0, 2.7, 16.31], [0.0, 5.54, 17.31], [0.0, 2.42, 17.92], [1.26, 1.13, 17.94], [3.79, 1.13, 17.94], [2.53, 3.62, 18.23], [2.53, 5.24, 18.51], [2.53, 1.11, 19.23], [2.53, 7.74, 19.51], [3.79, 5.25, 19.8], [1.26, 5.25, 19.8], [0.0, 6.54, 19.82], [0.0, 1.42, 20.43], [0.0, 6.83, 21.43], [0.0, 1.7, 22.05], [1.26, 2.99, 22.06], [3.79, 2.99, 22.06], [2.53, 0.5, 22.35], [2.53, 7.13, 22.63], [2.53, 3.01, 23.35], [2.53, 4.61, 23.71], [3.8, 7.1, 24.01], [1.27, 7.12, 23.97], [0.01, 5.87, 23.93], [4.96, 2.67, 24.71], [0.06, 5.52, 25.59], [4.89, 2.44, 26.29], [1.02, 1.06, 26.47], [3.61, 1.12, 26.37], [2.25, 3.61, 26.46], [2.23, 5.21, 26.64], [2.36, 1.21, 27.63], [2.38, 7.83, 28.0], [3.58, 5.22, 28.04], [1.07, 5.29, 28.07], [4.79, 6.5, 27.96], [4.82, 6.79, 29.61], [4.84, 7.3, 52.67], [2.31, 5.62, 51.88], [2.31, 2.48, 52.02], [4.84, 4.68, 50.28], [4.84, 1.46, 50.22], [2.32, 7.58, 49.43], [2.31, 3.42, 47.96], [4.84, 5.66, 47.29], [4.84, 0.69, 47.04], [2.31, 6.44, 45.55], [2.31, 1.47, 45.3], [4.84, 3.7, 44.63], [4.84, 7.82, 43.17], [2.32, 5.59, 42.5], [2.32, 2.32, 42.25], [4.85, 4.8, 40.76], [4.85, 1.53, 40.51], [2.32, 7.55, 39.83], [2.31, 3.42, 38.38], [4.84, 5.66, 37.7], [4.84, 0.69, 37.45], [2.31, 6.44, 35.97], [2.31, 1.47, 35.72], [4.85, 3.7, 34.92], [4.84, 7.74, 33.55], [2.3, 5.53, 32.92], [2.31, 2.35, 32.62], [4.83, 4.61, 30.87], [4.84, 1.53, 31.06], [2.29, 7.61, 30.44]], "relaxed_positions_A": [[5.04, 2.52, 7.81], [5.05, 2.3, 9.38], [1.25, 0.96, 9.57], [3.79, 0.95, 9.58], [2.54, 3.68, 9.74], [2.53, 5.26, 10.1], [2.52, 1.07, 10.81], [2.51, 7.72, 11.27], [3.81, 5.26, 11.35], [1.21, 5.24, 11.31], [5.05, 6.59, 11.49], [5.06, 1.47, 12.15], [0.01, 6.76, 13.1], [5.06, 1.72, 13.76], [1.27, 3.01, 13.82], [3.79, 3.02, 13.82], [2.53, 0.5, 14.11], [2.53, 7.13, 14.39], [2.53, 3.01, 15.11], [2.53, 4.62, 15.39], [3.79, 7.11, 15.68], [1.26, 7.11, 15.68], [0.0, 5.82, 15.7], [0.0, 2.7, 16.31], [0.0, 5.54, 17.31], [0.0, 2.42, 17.92], [1.26, 1.13, 17.94], [3.79, 1.13, 17.94], [2.53, 3.62, 18.23], [2.53, 5.24, 18.51], [2.53, 1.11, 19.23], [2.53, 7.74, 19.51], [3.79, 5.25, 19.8], [1.26, 5.25, 19.8], [0.0, 6.54, 19.82], [0.0, 1.42, 20.43], [0.0, 6.83, 21.43], [0.0, 1.7, 22.05], [1.26, 2.99, 22.06], [3.79, 2.99, 22.06], [2.53, 0.5, 22.35], [2.53, 7.13, 22.63], [2.53, 3.01, 23.35], [2.58, 4.61, 23.62], [3.83, 7.12, 23.86], [1.29, 7.07, 23.94], [0.0, 5.77, 23.92], [6.05, 2.95, 25.27], [-0.13, 5.5, 25.51], [4.91, 2.79, 26.42], [0.39, 1.29, 27.35], [3.95, 1.41, 25.42], [0.9, 3.92, 27.91], [1.83, 5.33, 27.45], [3.31, 2.44, 29.8], [3.27, 7.85, 27.18], [2.73, 5.44, 28.91], [0.72, 6.53, 27.95], [4.58, 8.26, 26.31], [4.61, 7.67, 30.62], [4.69, 7.61, 52.7], [2.16, 5.93, 51.9], [2.16, 2.79, 52.05], [4.69, 5.0, 50.3], [4.69, 1.78, 50.24], [2.17, 7.89, 49.46], [2.16, 3.74, 47.99], [4.69, 5.97, 47.32], [4.69, 1.0, 47.07], [2.16, 6.76, 45.58], [2.16, 1.78, 45.33], [4.69, 4.02, 44.65], [4.69, 8.14, 43.2], [2.17, 5.9, 42.52], [2.17, 2.63, 42.28], [4.7, 5.12, 40.78], [4.7, 1.84, 40.53], [2.17, 7.86, 39.86], [2.16, 3.74, 38.4], [4.69, 5.97, 37.73], [4.69, 1.0, 37.48], [2.16, 6.76, 35.99], [2.16, 1.78, 35.74], [4.71, 3.93, 35.01], [4.64, 7.3, 33.06], [2.09, 5.42, 33.12], [2.23, 2.37, 32.65], [4.88, 5.14, 29.92], [4.93, 1.22, 30.96], [2.26, 7.92, 29.33]], "largest_force_eV_per_A": 0.105}, "notes_on_the_results": {"warnings": ["The joined cell has next to no gap in r²SCAN, so the offsets depend on how the states there are filled.", "The joined cell has rearranged, moving an atom of Se in SeO₂ by 2.8 Å and an atom of Sr in Sr₂Ge by 1.3 Å, and another search could end elsewhere.", "The crystals have begun to react or mix, and the values include that. These atoms have lost at least half of their shortest bonds to their own crystal, and are bonded to the other: 1 Se of SeO₂ (from O to Ge), 2 O of SeO₂ (from Se to Sr) and 1 O of SeO₂ (from Se to Ge).", "Relaxation hadn't settled in the joined cell (0.10 eV/Å)."]}, "run_times": ["structure search with the learned potential PET-MAD and D3 (90 atoms): 339 s on 16 vCPUs (Intel Xeon).", "r²SCAN+rVV10 potentials and edges of a bulk crystal in our DFT code, 2 runs (12 to 24 atoms): 6 to 7 s each on 16 vCPUs (AMD EPYC).", "HSE06 band edges of a bulk crystal in our DFT code, 2 runs (12 to 24 atoms): 14 to 15 s each on 16 vCPUs (AMD EPYC, Intel Xeon).", "r²SCAN+rVV10 relaxation of a slab in our DFT code, 5 runs (30 to 90 atoms): 26 to 1,345 s each on 16 vCPUs (Intel Xeon).", "r²SCAN+rVV10 single point of a slab in our DFT code, 3 runs (30 to 90 atoms): 32 to 208 s each on 16 vCPUs (Intel Xeon)."]}